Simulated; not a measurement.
{"series": "Single impacts of Ar at 5 eV on graphite(0001), aimed at point 2 of an evenly scattered sequence", "what_changes": "the angle from the normal", "about": "These values are gathered from the members' own records, and the series may have further members that aren't given here. A pair of members is compared in the methods that have both. The methods disagree on it if two put it in opposite orders, each by more than any stated margin, and it's otherwise too close to tell if one is within that margin. Signs are counted likewise. A percentage is null where the mean size is within the margin. Agreement between methods doesn't show that they're right.", "quantities": [{"quantity": "the share of its energy that the projectile takes away, in %", "methods_and_checks": ["Each value is from one trajectory of a neutral atom into a slab at rest, by Born–Oppenheimer dynamics in VASP in the functional that is named. In r²SCAN this method passed our check against measured scattering and trapping of noble gases on graphite, which doesn't test damage or sputtering. The periodic cells are small, which can change what leaves and the damage. Such cells were tested against much larger ones with Ar, on a learned potential. Where either cell lost an atom off its top, both lost as many in about 70%. The counts of broken bonds differed by 28% of their mean. Bonds are judged by distance."], "members": [{"member": "45°", "note": "In r²SCAN: The Ar is reflected, and keeps 2.69 eV (53.8% of its energy). Nothing else leaves within 231 fs. No bond is left broken or new. Its own record lists a doubt.", "r²SCAN": 53.8}, {"member": "60°", "note": "In r²SCAN: The Ar is reflected, and keeps 3.79 eV (75.8% of its energy). Nothing else leaves within 244 fs. No bond is left broken or new. Its own record lists a doubt.", "r²SCAN": 75.8, "PBEsol": 76.7}]}, {"quantity": "the projectile's greatest depth beneath the host's highest atom, in Å", "methods_and_checks": ["Each value is from one trajectory of a neutral atom into a slab at rest, by Born–Oppenheimer dynamics in VASP in the functional that is named. In r²SCAN this method passed our check against measured scattering and trapping of noble gases on graphite, which doesn't test damage or sputtering."], "members": [{"member": "45°", "note": "Its own record lists a doubt.", "r²SCAN": -2.01}, {"member": "60°", "note": "Its own record lists a doubt.", "r²SCAN": -2.26, "PBEsol": -2.22}]}, {"quantity": "the greatest kinetic energy of any of the slab's atoms, in eV", "methods_and_checks": ["Each value is from one trajectory of a neutral atom into a slab at rest, by Born–Oppenheimer dynamics in VASP in the functional that is named. In r²SCAN this method passed our check against measured scattering and trapping of noble gases on graphite, which doesn't test damage or sputtering."], "members": [{"member": "45°", "note": "Its own record lists a doubt.", "r²SCAN": 0.43}, {"member": "60°", "note": "Its own record lists a doubt.", "r²SCAN": 0.25, "PBEsol": 0.24}]}, {"quantity": "the potential energy at the step with the greatest force on the projectile, in eV", "methods_and_checks": ["Single points in VASP on structures from one r²SCAN trajectory for each member, counted from the slab at rest and the projectile far away. All the methods share those structures, and what an impact leaves is partly chance, so their agreement doesn't make a jump between members a trend. No such energy has been checked against a measurement."], "members": [{"member": "45°", "note": "Its own record lists a doubt.", "r²SCAN": 1.75, "r²SCAN+rVV10": 1.61, "PBEsol": 1.59, "RPBE": 2.03}, {"member": "60°", "note": "Its own record lists a doubt.", "r²SCAN": 0.94, "r²SCAN+rVV10": 0.85, "PBEsol": 0.88, "RPBE": 1.12}], "agreement": {"margin": 0.2, "all methods": {"on_each_member's_sign": {"agree": 2, "disagree": 0}, "on_each_pair's_order": {"agree": 1, "disagree": 0}}, "r²SCAN+rVV10 against r²SCAN": {"on_each_member's_sign": {"agree": 2, "disagree": 0}, "on_each_pair's_order": {"agree": 1, "disagree": 0}, "mean_difference": -0.115, "mean_absolute_difference_as_percent_of_the_mean_size": 8.6, "mean_absolute_difference_in_changes_between_members_as_percent_of_their_mean_size": 6.2}, "PBEsol against r²SCAN": {"on_each_member's_sign": {"agree": 2, "disagree": 0}, "on_each_pair's_order": {"agree": 1, "disagree": 0}, "mean_difference": -0.11, "mean_absolute_difference_as_percent_of_the_mean_size": 8.2, "mean_absolute_difference_in_changes_between_members_as_percent_of_their_mean_size": 12.3}, "RPBE against r²SCAN": {"on_each_member's_sign": {"agree": 2, "disagree": 0}, "on_each_pair's_order": {"agree": 1, "disagree": 0}, "mean_difference": 0.23, "mean_absolute_difference_as_percent_of_the_mean_size": 17.1, "mean_absolute_difference_in_changes_between_members_as_percent_of_their_mean_size": 12.3}}}]}